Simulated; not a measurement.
{"formula": "VRh4Zn3", "space_group": "R-3m", "property": "Bader charges", "method": {"name": "r²SCAN, with Bader's analysis of the density", "program": "our DFT code", "known_error": "In our tests on over 100 crystals, our DFT code's and VASP's mean charges of an element differed by 0.01 e in the median, and by about 0.3 e at most, in perchlorates, where our DFT code's match a calculation with all the electrons."}, "notes": ["Sites are numbered by element in the order of the structure's list, and are given only where an element's atoms differ by 0.05 e or more.", "A Bader charge is not an oxidation state: in a salt it's usually smaller, and in an alloy it also counts how the atoms share the space.", "Our own script averages the atoms' charges, and gives any maximum of the density on a bond between two like atoms of a non-metal or metalloid to those atoms.", "Electrons between the atoms, as in an electride, count as an atom's unless the density has a maximum there."], "structure": {"cell": {"a": 4.229, "c": 20.62}, "sites": [["V", "3a", 0, 0, 0], ["Rh", "6c", 0, 0, 0.1222], ["Rh", "6c", 0, 0, 0.3732], ["Zn", "3b", 0, 0, 0.5], ["Zn", "6c", 0, 0, 0.2487]], "relaxed_in": "r²SCAN", "starting_structure": "a guess, made by putting other elements into another crystal's structure, and relaxing or resizing it with learned potentials"}, "values": {"mean_charges_e": {"V": 1.31, "Rh": -0.64, "Zn": 0.42}, "charges_of_unlike_sites_e": {"Rh1": -0.59, "Rh2": -0.69}, "mean_basin_volumes_Å3": {"V": 9.1, "Rh": 16.4, "Zn": 10.6}}, "ground_state": {"method": "r²SCAN", "program": "our DFT code", "energy_above_hull_meV_per_atom": 2, "magnetic_order": "none"}, "run_times": {"this_property": ["Our DFT code, r²SCAN single point with Bader charges (8 atoms, 864 k-points): 35 s on 4 vCPUs (Intel Xeon)."]}}